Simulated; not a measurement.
{"formula": "GdLu7O12", "space_group": "I2_12_12_1", "property": "band gap", "method": {"name": "HSE06, without phonons or spin–orbit coupling", "program": "dft", "known_error": "In our tests on crystals other than halides to which it gave 4 to 6 eV, HSE06 missed 14 measured band gaps by 0.4 eV on average, nearly always too narrow, and 28 edges of absorption by as much, either way."}, "notes": ["HSE06 with spin–orbit coupling isn't set up here for magnets.", "The remaining notes are on the crystal's structure and ground state.", "r²SCAN can choose the wrong magnetic order, or give one to a crystal that really has none."], "caution": "The crystal's structure or ground state is in some doubt; see the notes after the results.", "structure": {"cell": {"a": 10.407, "b": 10.414, "c": 10.423}, "sites": [["Gd", "4c", 0, 0.25, 0.2182], ["Lu", "4a", 0.2847, 0, 0.25], ["Lu", "4a", 0.7811, 0, 0.25], ["Lu", "4b", 0.25, 0.2149, 0], ["Lu", "4b", 0.25, 0.7172, 0], ["Lu", "4c", 0, 0.25, 0.7169], ["Lu", "8d", 0.0015, 0.4995, 0.9973], ["O", "8d", 0.0971, 0.1419, 0.8695], ["O", "8d", 0.1006, 0.362, 0.3739], ["O", "8d", 0.1294, 0.4015, 0.6432], ["O", "8d", 0.1321, 0.0923, 0.1375], ["O", "8d", 0.1409, 0.1303, 0.5978], ["O", "8d", 0.1447, 0.3709, 0.0966]], "relaxed_in": "r²SCAN", "starting_structure": "a guess, made by putting other elements into another crystal's structure, and relaxing or resizing it with learned potentials"}, "values": {"band_gap_eV": 5.25, "gap_type": "direct", "valence_top_at": "Γ", "conduction_bottom_at": "Γ", "least_direct_gap_eV": 5.25, "band_gap_with_spin_orbit_eV": null}, "ground_state": {"method": "r²SCAN", "program": "dft", "energy_above_hull_meV_per_atom": 5, "band_gap_eV": 3.98, "magnetic_order": "ferromagnetic", "kind_of_order_is_decided_in_this_method": false}, "notes_on_the_results": {"notes": ["Both edges belong to the majority spin.", "The remaining notes are on the crystal's structure and ground state.", "The magnetic order is undecided, since the lowest states are too close to rank with confidence."]}, "run_times": {"this_property": ["HSE06 single point with band energies (40 atoms, 2×2×2 k-mesh, bands at 1 k-point, spin-polarised): 61 s on 32 vCPUs (AMD EPYC)."]}}